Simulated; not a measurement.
{"material": "Pnma LaGaO₃(110) on P3₁21 GeO₂(10-10)", "family": "junctions of semiconductors and insulators", "design": {"substrate": "GeO2 P3_121", "film": "LaGaO3", "fit": 1}, "method": "One abrupt interface between two stoichiometric slabs in vacuum, at 0 K, with the film strained to the substrate. Indices are on the axes of each space group's standard setting. Each crystal was relaxed beforehand in r²SCAN+rVV10 in VASP. The learned potential PET-MAD ranked its faces and endings, and with D3 chose the arrangement, and but for magnetic metals and some other magnets set the film's thinning and inner displacements and each slab's far face, which DFT holds as they are. r²SCAN+rVV10 in our DFT code (PAW, 480 eV, dipole correction) relaxed up to 6 Å on each side of the interface, and the same atoms of each slab alone, for up to three pairs of endings. The values are those of the pair with the highest work of separation less the cost of its two cuts, which is the potential's less what the bare slabs gain in DFT. That pair's bare substrate is then looked up in a table, made once beforehand, of the slabs that this library's calculations relaxed for the same cut of that face. The lowest in the same cell and on the same k-mesh is taken, unless one on another mesh, or in a smaller cell that tiles this one, is clearly lower. Any with more paired anions is passed over. The table's slab is run as it stands, in this cell and on this k-mesh, and here it's 0.50 J/m² lower than the search's own. So the work of separation, the substrate's bare levels and the dipole are that slab's. The bare film is the search's own, and may not be its lowest. The field that carries the joined cell's band edges to the interface is still fitted with the search's own slab. Band edges are those of the unstrained bulk crystals in HSE06, plus any spin–orbit shift, lined up by the atoms' potentials in each slab's middle, and followed to the interface along any field there. The spin–orbit shifts of GeO₂ and LaGaO₃ are from r²SCAN in VASP.", "check_against_measurements": {"summary": "The valence offsets were compared with published measurements on 103 pairs, whatever face was measured, and the conduction offsets on 40, many of them derived from measured gaps. They were 0.91 and 0.93 eV off (root mean square). Half of the valence offsets were within 0.38 eV, but 19 missed by over 1 eV, and the worst by 3.9 eV. Sorted afterwards, those with a face that is said to be made neutral by a partly filled plane, or with a warning of a field, did no better than predicting no change, and those with a gap of over 6 eV were about 1.2 eV off. The work and the dipole are unchecked. About a fifth of the library was added after this comparison: most of its magnets, ordered alloys and semimetals, every crystal of over 24 atoms, and those with Pr, Nd or a noble gas.", "properties": {"valence offset": {"bar": "missed, with a mean error in a change of 0.92 eV, against a bar of 0.35 and 1.76 for predicting no change", "least_change_taken_as_resolved": "0.95 eV"}, "conduction offset": {"bar": "missed, with a mean error in a change of 0.70 eV, against a bar of 0.35 and 1.42 for predicting no change", "least_change_taken_as_resolved": "0.95 eV"}}}, "warnings": ["Nothing tests how far the two crystals would react in time, or whether this interface could be grown. Other faces, endings or oxygen contents can give very different values."], "caution": "Some of these results are doubtful; see the notes after them.", "substrate": {"formula": "GeO2", "space_group": "P3_121", "lattice_lengths_A": [4.927, 4.927, 5.651], "face": "(10-10)", "cells_in_the_ending": 1, "outer_planes_before_relaxing": "O, GeO at 0.5 Å, GeO at 1.2 Å, O at 1.6 Å", "on_the_relaxed_bare_face": "each element's outermost atom lies at a depth of 0.0 Å for O and 0.6 Å for Ge", "hse06_gap_eV": 5.43, "r2scan_rvv10_gap_without_spin_orbit_coupling_eV": 4.14, "spin_orbit_coupling_included": true, "bare_ionisation_energy_eV": 9.72, "bare_electron_affinity_eV": 4.28}, "film": {"formula": "LaGaO3", "space_group": "Pnma", "lattice_lengths_A": [5.491, 7.771, 5.51], "face": "(110)", "cells_in_the_ending": 1, "outer_planes_before_relaxing": "LaO₂, O at 0.4 Å, Ga₂ at 1.2 Å, LaO₃ at 2.2 Å (the cut goes through a plane of La₂O₅, and leaves it partly filled, with LaO₂)", "on_the_relaxed_bare_face": "each element's outermost atom lies at a depth of 0.0 Å for La, 0.1 Å for O and 1.2 Å for Ga", "note": "The lattice lengths are the unstrained crystal's, and the bare levels the strained film's.", "hse06_gap_eV": 5.5, "r2scan_rvv10_gap_without_spin_orbit_coupling_eV": 4.46, "spin_orbit_coupling_included": true, "bare_ionisation_energy_eV": 6.38, "bare_electron_affinity_eV": 0.87}, "fit": "1 cell of LaGaO₃(110) on 2 of GeO₂(10-10), with [001] along [0001], in 55.7 Å² and 180 atoms; the film is strained by +3.6% and +2.5% in the plane and −1.9% along its normal", "values": {"valence_offset_eV": 1.41, "conduction_offset_eV": 1.49, "work_of_separation_J_per_m2": 1.78, "shortest_distance_across_A": 1.72, "interface_dipole_eV": -1.93, "alignment": "staggered (type II), with the lower conduction edge in GeO₂ and the higher valence edge in LaGaO₃"}, "standard_errors": {}, "definitions": {"valence_offset_eV": "The film's valence edge less the substrate's.", "conduction_offset_eV": "The film's conduction edge less the substrate's.", "work_of_separation_J_per_m2": "The energy to part the interface into two relaxed slabs, with the film still strained.", "shortest_distance_across_A": "The shortest distance between an atom of the substrate and one of the film.", "interface_dipole_eV": "How far joining raises the film's levels against the substrate's, from where a common vacuum level puts them."}, "search": ["the learned potential PET-MAD, with D3's dispersion, relaxed 120 placings of 6 pairs of endings, and has a work of separation of 2.29 J/m² for this one, against its own bare slabs", "GeO₂ ends, before relaxing and in one cell of its face, in O, GeO at 0.5 Å, GeO at 1.2 Å, O at 1.6 Å", "LaGaO₃ ends, before relaxing and in one cell of its face, in LaO₂, O at 0.4 Å, Ga₂ at 1.2 Å, LaO₃ at 2.2 Å (the cut goes through a plane of La₂O₅, and leaves it partly filled, with LaO₂)"], "other_endings": ["with LaGaO₃ ending in LaO₂, O at 0.3 Å, Ga₂ at 1.2 Å, LaO₃ at 2.2 Å (the cut goes through a plane of La₂O₅, and leaves it partly filled, with LaO₂), the search's own cells rank 0.15 J/m² behind in the same DFT, and that pair was taken no further", "with LaGaO₃ ending in LaO, O₂ at 0.3 Å, Ga₂ at 1.4 Å, LaO₃ at 2.4 Å (the cut goes through a plane of LaO₃, and leaves it partly filled, with LaO), the search's own cells rank 0.16 J/m² behind in the same DFT, and that pair was taken no further"], "bonding": "shortest distance across 1.72 Å (O–Ge, the film's atom first); contacts within 1.17 times their covalent radii and 0.7 Å of both atoms' shortest: O–Ge 3.6 per nm² at 1.72–1.74 Å, Ga–O 3.6 per nm² at 1.90–1.98 Å, La–O 5.4 per nm² at 2.46–2.95 Å", "structure": {"cell_A": [[0.0, 5.651, 0.0], [-9.855, 0.0, 0.0], [0.0, 0.0, 53.76]], "symbols": "O Ge O O O Ge Ge O O O Ge O O O Ge Ge O O O Ge O O O Ge Ge O O O Ge O O O Ge Ge O O O Ge O O O Ge Ge O O O Ge O O O Ge Ge O O O Ge O O O Ge Ge O O O Ge O O O Ge Ge O O O Ge O O O Ge Ge O O O Ge O O O Ge Ge O O La O O O Ga Ga O La O O O O La O Ga Ga O La O O O O La O Ga Ga O La O O O O La O Ga Ga O La O O O O La O Ga Ga O La O O O O La O Ga Ga O La O O O O La O Ga Ga O La O O O O La O Ga Ga O La O O O O La O Ga Ga O O O La", "substrate_atoms": 90, "positions_from_the_learned_potential_A": [[-1.48, 0.46, 6.79], [-5.71, 1.81, 7.69], [-0.93, 3.27, 6.76], [-4.05, 1.37, 8.04], [-3.2, 4.32, 8.17], [-1.56, 4.6, 7.69], [-4.01, 5.57, 9.06], [-0.7, 4.96, 9.22], [-1.46, 2.23, 9.24], [-3.31, 0.39, 10.57], [-2.27, 1.8, 10.71], [-3.22, 3.22, 11.06], [-1.17, 1.4, 12.02], [-0.56, 4.26, 12.37], [-3.83, 3.77, 12.6], [-1.36, 0.0, 13.06], [-3.02, 5.16, 13.29], [-3.63, 2.37, 13.65], [-0.74, 0.49, 14.61], [-4.66, 1.88, 14.96], [-0.74, 3.28, 15.32], [-3.63, 1.4, 16.28], [-3.02, 4.26, 16.64], [-1.36, 3.77, 16.87], [-3.83, 0.0, 17.33], [-0.56, 5.16, 17.56], [-1.17, 2.37, 17.91], [-3.2, 0.49, 18.88], [-2.2, 1.88, 19.23], [-3.2, 3.28, 19.58], [-1.17, 1.4, 20.55], [-0.56, 4.26, 20.9], [-3.83, 3.77, 21.14], [-1.36, 5.65, 21.55], [-3.0, 5.15, 21.83], [-3.77, 2.47, 22.37], [-0.64, 0.52, 23.05], [-4.73, 1.8, 23.67], [-0.74, 3.29, 23.82], [-3.77, 1.05, 24.97], [-3.0, 3.93, 25.01], [-1.26, 4.18, 25.21], [-4.06, 5.12, 25.79], [-0.81, 0.2, 25.51], [-0.66, 3.54, 26.75], [-6.4, 0.46, 6.79], [-0.78, 1.81, 7.69], [-5.86, 3.27, 6.76], [-8.98, 1.37, 8.04], [-8.13, 4.32, 8.17], [-6.49, 4.6, 7.69], [-8.94, 5.57, 9.06], [-5.63, 4.96, 9.22], [-6.39, 2.23, 9.24], [-8.24, 0.39, 10.57], [-7.2, 1.8, 10.71], [-8.15, 3.22, 11.06], [-6.1, 1.4, 12.02], [-5.49, 4.26, 12.37], [-8.75, 3.77, 12.6], [-6.29, 0.0, 13.06], [-7.95, 5.16, 13.29], [-8.56, 2.37, 13.65], [-5.66, 0.49, 14.61], [-9.59, 1.88, 14.96], [-5.66, 3.28, 15.32], [-8.56, 1.4, 16.28], [-7.95, 4.26, 16.64], [-6.29, 3.77, 16.87], [-8.75, 0.0, 17.33], [-5.49, 5.16, 17.56], [-6.1, 2.37, 17.91], [-8.13, 0.49, 18.88], [-7.13, 1.88, 19.23], [-8.13, 3.28, 19.58], [-6.1, 1.4, 20.55], [-5.49, 4.26, 20.9], [-8.75, 3.77, 21.14], [-6.29, 0.0, 21.58], [-7.95, 5.16, 21.81], [-8.51, 2.39, 22.18], [-5.66, 0.42, 23.15], [-9.56, 1.92, 23.47], [-5.81, 3.02, 24.33], [-8.46, 1.59, 24.8], [-8.18, 4.42, 25.22], [-6.72, 3.56, 25.74], [-8.87, 0.25, 25.84], [-5.75, 5.01, 26.17], [-7.09, 2.47, 27.04], [-2.1, 1.89, 46.89], [-2.23, 4.37, 46.81], [-9.78, 1.14, 47.0], [-4.4, 2.57, 46.61], [-3.85, 4.22, 45.88], [-8.74, 1.75, 45.67], [-2.66, 0.72, 45.02], [-0.68, 4.81, 44.93], [-7.48, 2.87, 44.91], [-5.29, 4.98, 44.92], [-0.43, 2.41, 44.7], [-8.27, 0.2, 44.69], [-5.25, 1.73, 44.66], [-3.02, 3.42, 44.35], [-2.08, 1.87, 43.59], [-7.05, 4.55, 43.85], [-1.04, 0.3, 42.83], [-8.67, 1.77, 42.6], [-5.87, 3.34, 42.68], [-3.75, 1.39, 42.57], [-8.57, 4.18, 42.53], [-6.5, 0.49, 42.58], [-3.73, 4.6, 42.44], [-1.45, 3.08, 42.24], [-0.45, 4.61, 41.48], [-5.38, 1.78, 41.48], [-9.28, 0.49, 40.65], [-7.09, 4.65, 40.47], [-4.19, 3.04, 40.42], [-2.1, 5.0, 40.41], [-6.96, 2.18, 40.32], [-4.9, 0.19, 40.35], [-2.03, 1.81, 40.29], [-9.65, 3.31, 40.13], [-8.66, 1.78, 39.28], [-3.73, 4.61, 39.28], [-7.67, 0.25, 38.43], [-5.44, 1.75, 38.27], [-2.57, 3.37, 38.21], [-0.51, 1.38, 38.24], [-5.37, 4.21, 38.15], [-3.28, 0.53, 38.14], [-0.38, 4.57, 38.1], [-8.04, 3.08, 37.92], [-7.02, 4.61, 37.08], [-2.09, 1.78, 37.08], [-6.0, 0.49, 36.25], [-3.81, 4.65, 36.07], [-0.91, 3.04, 36.02], [-8.68, 5.0, 36.01], [-3.68, 2.18, 35.92], [-1.62, 0.19, 35.95], [-8.6, 1.81, 35.9], [-6.37, 3.31, 35.73], [-5.38, 1.78, 34.88], [-0.45, 4.61, 34.88], [-4.39, 0.25, 34.04], [-2.16, 1.75, 33.87], [-9.14, 3.37, 33.82], [-7.08, 1.38, 33.84], [-2.08, 4.21, 33.75], [-9.85, 0.53, 33.74], [-6.95, 4.57, 33.7], [-4.76, 3.08, 33.52], [-3.74, 4.6, 32.7], [-8.67, 1.8, 32.68], [-2.63, 0.4, 31.84], [-0.55, 4.62, 31.63], [-7.52, 3.05, 31.67], [-5.42, 5.04, 31.63], [-0.44, 2.16, 31.53], [-8.2, 0.23, 31.49], [-5.34, 1.82, 31.49], [-3.12, 3.27, 31.43], [-2.12, 1.81, 30.51], [-7.09, 4.64, 30.41], [-1.07, 0.42, 29.4], [-8.69, 1.76, 29.48], [-5.93, 3.4, 29.59], [-3.73, 1.39, 29.55], [-8.8, 4.12, 29.52], [-6.47, 0.7, 29.35], [-3.85, 4.61, 29.41], [-1.57, 3.29, 29.21], [-0.36, 4.6, 28.37], [-5.7, 2.06, 28.27], [-9.02, 0.33, 27.55], [-4.33, 2.88, 27.4], [-3.17, 5.36, 27.27], [-2.37, 1.87, 27.32]], "relaxed_positions_A": [[-1.48, 0.46, 6.79], [-5.71, 1.81, 7.69], [-0.93, 3.27, 6.76], [-4.05, 1.37, 8.04], [-3.2, 4.32, 8.17], [-1.56, 4.6, 7.69], [-4.01, 5.57, 9.06], [-0.7, 4.96, 9.22], [-1.46, 2.23, 9.24], [-3.31, 0.39, 10.57], [-2.27, 1.8, 10.71], [-3.22, 3.22, 11.06], [-1.17, 1.4, 12.02], [-0.56, 4.26, 12.37], [-3.83, 3.77, 12.6], [-1.36, 0.0, 13.06], [-3.02, 5.16, 13.29], [-3.63, 2.37, 13.65], [-0.74, 0.49, 14.61], [-4.66, 1.88, 14.96], [-0.74, 3.28, 15.32], [-3.63, 1.4, 16.28], [-3.02, 4.26, 16.64], [-1.36, 3.77, 16.87], [-3.83, 0.0, 17.33], [-0.56, 5.16, 17.56], [-1.17, 2.37, 17.91], [-3.2, 0.49, 18.88], [-2.2, 1.88, 19.23], [-3.2, 3.28, 19.58], [-1.17, 1.4, 20.55], [-0.56, 4.26, 20.9], [-3.83, 3.77, 21.14], [-1.35, 5.65, 21.56], [-3.0, 5.16, 21.82], [-3.76, 2.46, 22.35], [-0.62, 0.52, 23.04], [-4.71, 1.8, 23.68], [-0.7, 3.3, 23.8], [-3.74, 1.04, 24.95], [-2.97, 3.94, 24.97], [-1.23, 4.18, 25.2], [-4.03, 5.11, 25.78], [-0.77, 0.2, 25.49], [-0.64, 3.53, 26.73], [-6.4, 0.46, 6.79], [-0.78, 1.81, 7.69], [-5.86, 3.27, 6.76], [-8.98, 1.37, 8.04], [-8.13, 4.32, 8.17], [-6.49, 4.6, 7.69], [-8.94, 5.57, 9.06], [-5.63, 4.96, 9.22], [-6.39, 2.23, 9.24], [-8.24, 0.39, 10.57], [-7.2, 1.8, 10.71], [-8.15, 3.22, 11.06], [-6.1, 1.4, 12.02], [-5.49, 4.26, 12.37], [-8.75, 3.77, 12.6], [-6.29, 0.0, 13.06], [-7.95, 5.16, 13.29], [-8.56, 2.37, 13.65], [-5.66, 0.49, 14.61], [-9.59, 1.88, 14.96], [-5.66, 3.28, 15.32], [-8.56, 1.4, 16.28], [-7.95, 4.26, 16.64], [-6.29, 3.77, 16.87], [-8.75, 0.0, 17.33], [-5.49, 5.16, 17.56], [-6.1, 2.37, 17.91], [-8.13, 0.49, 18.88], [-7.13, 1.88, 19.23], [-8.13, 3.28, 19.58], [-6.1, 1.4, 20.55], [-5.49, 4.26, 20.9], [-8.75, 3.77, 21.14], [-6.29, 0.0, 21.59], [-7.95, 5.17, 21.8], [-8.5, 2.38, 22.16], [-5.65, 0.42, 23.15], [-9.53, 1.92, 23.47], [-5.8, 3.02, 24.31], [-8.42, 1.58, 24.79], [-8.15, 4.42, 25.2], [-6.68, 3.56, 25.74], [-8.84, 0.25, 25.83], [-5.73, 5.03, 26.13], [-7.06, 2.46, 27.03], [-2.1, 1.91, 46.88], [-2.23, 4.38, 46.8], [-9.78, 1.15, 46.99], [-4.39, 2.58, 46.6], [-3.85, 4.23, 45.87], [-8.74, 1.76, 45.66], [-2.66, 0.73, 45.01], [-0.68, 4.82, 44.92], [-7.48, 2.89, 44.89], [-5.28, 5.0, 44.91], [-0.43, 2.42, 44.69], [-8.27, 0.21, 44.68], [-5.25, 1.74, 44.65], [-3.01, 3.44, 44.34], [-2.07, 1.89, 43.58], [-7.05, 4.57, 43.84], [-1.04, 0.31, 42.82], [-8.67, 1.79, 42.59], [-5.87, 3.35, 42.67], [-3.74, 1.41, 42.56], [-8.57, 4.19, 42.52], [-6.5, 0.51, 42.57], [-3.73, 4.62, 42.43], [-1.44, 3.1, 42.23], [-0.44, 4.62, 41.47], [-5.37, 1.8, 41.47], [-9.27, 0.5, 40.63], [-7.09, 4.66, 40.46], [-4.19, 3.05, 40.41], [-2.1, 5.02, 40.4], [-6.96, 2.2, 40.31], [-4.9, 0.21, 40.34], [-2.03, 1.83, 40.28], [-9.65, 3.32, 40.12], [-8.66, 1.8, 39.27], [-3.73, 4.62, 39.27], [-7.67, 0.27, 38.42], [-5.44, 1.77, 38.26], [-2.56, 3.38, 38.2], [-0.5, 1.4, 38.23], [-5.36, 4.22, 38.14], [-3.27, 0.54, 38.13], [-0.38, 4.59, 38.09], [-8.04, 3.09, 37.91], [-7.02, 4.62, 37.07], [-2.09, 1.8, 37.07], [-5.99, 0.5, 36.24], [-3.81, 4.66, 36.06], [-0.91, 3.05, 36.01], [-8.67, 5.02, 36.0], [-3.67, 2.2, 35.91], [-1.61, 0.21, 35.94], [-8.6, 1.83, 35.88], [-6.37, 3.32, 35.72], [-5.38, 1.8, 34.87], [-0.45, 4.62, 34.87], [-4.38, 0.27, 34.02], [-2.16, 1.77, 33.86], [-9.14, 3.38, 33.8], [-7.08, 1.4, 33.83], [-2.08, 4.22, 33.74], [-9.85, 0.54, 33.73], [-6.95, 4.59, 33.69], [-4.76, 3.09, 33.51], [-3.74, 4.61, 32.7], [-8.66, 1.81, 32.67], [-2.64, 0.41, 31.8], [-0.53, 4.63, 31.63], [-7.52, 3.06, 31.65], [-5.42, 5.05, 31.61], [-0.44, 2.18, 31.51], [-8.19, 0.25, 31.48], [-5.34, 1.83, 31.5], [-3.13, 3.27, 31.41], [-2.12, 1.82, 30.5], [-7.08, 4.66, 30.39], [-1.06, 0.44, 29.37], [-8.68, 1.77, 29.48], [-5.91, 3.41, 29.57], [-3.73, 1.41, 29.5], [-8.79, 4.14, 29.51], [-6.46, 0.71, 29.33], [-3.83, 4.64, 29.42], [-1.58, 3.32, 29.19], [-0.35, 4.61, 28.36], [-5.67, 2.07, 28.26], [-9.01, 0.33, 27.54], [-4.33, 2.89, 27.34], [-3.12, 5.35, 27.25], [-2.36, 1.88, 27.32]], "largest_force_eV_per_A": 0.071}, "notes_on_the_results": {"warnings": ["LaGaO₃'s bare levels, and so the dipole, are those of its partly filled plane, and may be far from a real surface's. So may the line-up, where the crystals hardly bond.", "The joined cell has rearranged, moving an atom of O in GeO₂ by 1.3 Å, and another search could end elsewhere.", "The crystals have begun to react or mix, and the values include that. These atoms have lost at least half of their shortest bonds to their own crystal, and are bonded to the other: 1 O of LaGaO₃ (from Ga to Ge).", "Alone, the slab of GeO₂ has rearranged, moving an atom of O by 2.2 Å. Its bare levels are that slab's, and the work is measured against it.", "The method joins the film to the table's slab again only where under 0.5 J/m² of work is left, so this joined cell is the search's own, and may not be the lowest. A lower one would have a higher work, and could have another line-up and dipole.", "The comparison with measurements had each search's own bare slabs and joined cell, so it doesn't test a work that is found this way."]}, "run_times": ["structure search with the learned potential PET-MAD and D3 (180 atoms): 679 s on 16 vCPUs (Intel Xeon).", "r²SCAN+rVV10 potentials and edges of a bulk crystal in our DFT code, 2 runs (9 to 20 atoms): 4 to 6 s each on 16 vCPUs (AMD EPYC).", "HSE06 band edges of a bulk crystal in our DFT code (9 atoms): 9 s on 16 vCPUs (AMD EPYC).", "HSE06 band edges of a bulk crystal in our DFT code (20 atoms): 12 s on 60 vCPUs (AMD EPYC).", "r²SCAN+rVV10 relaxation of a slab in our DFT code, 7 runs (90 to 180 atoms): 101 to 1,054 s each on 16 vCPUs (AMD EPYC, Intel Xeon).", "r²SCAN+rVV10 single point of a slab in our DFT code, 7 runs (90 to 180 atoms): 30 to 241 s each on 16 vCPUs (AMD EPYC, Intel Xeon).", "r²SCAN+rVV10 single point of the table's slab in our DFT code (90 atoms): 41 s on 16 vCPUs (Intel Xeon).", "HSE06 band edges of GeO₂, at listed points and over the zone, in our DFT code (9 atoms): 12 s on 16 vCPUs (Intel Xeon).", "HSE06 band edges of LaGaO₃, at listed points and over the zone, in our DFT code (20 atoms): 25 s on 16 vCPUs (AMD EPYC)."]}